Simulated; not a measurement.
{"material": "P4/nmm BaHI(001) on Fm-3m RaF₂(110)", "family": "junctions of semiconductors and insulators", "design": {"substrate": "RaF2", "film": "BaHI", "fit": 1}, "method": "One abrupt interface between two stoichiometric slabs in vacuum, at 0 K, with the film strained to the substrate. Indices are on the axes of each space group's standard setting. Each crystal was relaxed beforehand in r²SCAN+rVV10 in VASP. The learned potential PET-MAD ranked its faces and endings, and with D3 chose the arrangement, and but for magnetic metals and some other magnets set the film's thinning and inner displacements and each slab's far face, which DFT holds as they are. r²SCAN+rVV10 in our DFT code (PAW, 480 eV, dipole correction) relaxed up to 6 Å on each side of the interface, and the same atoms of each slab alone, for up to three pairs of endings. The values are those of the pair with the highest work of separation less the cost of its two cuts, which is the potential's less what the bare slabs gain in DFT. Band edges are those of the unstrained bulk crystals in HSE06, plus any spin–orbit shift from r²SCAN in VASP, lined up by the atoms' potentials in each slab's middle, and followed to the interface along any field there.", "check_against_measurements": {"summary": "The valence offsets were compared with published measurements on 103 pairs, whatever face was measured, and the conduction offsets on 40, many of them derived from measured gaps. They were 0.91 and 0.93 eV off (root mean square). Half of the valence offsets were within 0.38 eV, but 19 missed by over 1 eV, and the worst by 3.9 eV. Sorted afterwards, those with a face that is said to be made neutral by a partly filled plane, or with a warning of a field, did no better than predicting no change, and those with a gap of over 6 eV were about 1.2 eV off. The work and the dipole are unchecked. About a fifth of the library was added after this comparison: most of its magnets, ordered alloys and semimetals, every crystal of over 24 atoms, and those with Pr, Nd or a noble gas.", "properties": {"valence offset": {"bar": "missed, with a mean error in a change of 0.92 eV, against a bar of 0.35 and 1.76 for predicting no change", "least_change_taken_as_resolved": "0.95 eV"}, "conduction offset": {"bar": "missed, with a mean error in a change of 0.70 eV, against a bar of 0.35 and 1.42 for predicting no change", "least_change_taken_as_resolved": "0.95 eV"}}}, "warnings": ["Nothing tests how far the two crystals would react in time, or whether this interface could be grown. Other faces, endings or oxygen contents can give very different values."], "substrate": {"formula": "RaF2", "space_group": "Fm-3m", "lattice_lengths_A": [6.355, 6.355, 6.355], "face": "(110)", "cells_in_the_ending": 1, "outer_planes_before_relaxing": "RaF₂, RaF₂ at 2.2 Å", "on_the_relaxed_bare_face": "each element's outermost atom lies at a depth of 0.0 Å for F and 0.0 Å for Ra", "hse06_gap_eV": 7.8, "r2scan_rvv10_gap_without_spin_orbit_coupling_eV": 6.5, "spin_orbit_coupling_included": true, "bare_ionisation_energy_eV": 7.79, "bare_electron_affinity_eV": -0.01}, "film": {"formula": "BaHI", "space_group": "P4/nmm", "lattice_lengths_A": [4.715, 4.715, 7.7], "face": "(001)", "cells_in_the_ending": 1, "outer_planes_before_relaxing": "I, Ba at 1.3 Å, H₂ at 2.6 Å", "on_the_relaxed_bare_face": "each element's outermost atom lies at a depth of 0.0 Å for I, 1.4 Å for Ba and 2.8 Å for H", "note": "The lattice lengths are the unstrained crystal's, and the bare levels the strained film's.", "hse06_gap_eV": 3.49, "r2scan_rvv10_gap_without_spin_orbit_coupling_eV": 3.06, "spin_orbit_coupling_included": true, "bare_ionisation_energy_eV": 6.17, "bare_electron_affinity_eV": 2.68}, "fit": "4 cells of BaHI(001) on 3 of RaF₂(110), with [110] along [001], in 85.7 Å² and 153 atoms; the film is strained by +1.1% and −4.7% in the plane and +3.0% along its normal", "values": {"valence_offset_eV": 1.61, "conduction_offset_eV": -2.7, "work_of_separation_J_per_m2": 0.15, "shortest_distance_across_A": 3.72, "interface_dipole_eV": -0.02, "alignment": "straddling (type I), with the lower conduction edge in BaHI and the higher valence edge in BaHI"}, "standard_errors": {}, "definitions": {"valence_offset_eV": "The film's valence edge less the substrate's.", "conduction_offset_eV": "The film's conduction edge less the substrate's.", "work_of_separation_J_per_m2": "The energy to part the interface into two relaxed slabs, with the film still strained.", "shortest_distance_across_A": "The shortest distance between an atom of the substrate and one of the film.", "interface_dipole_eV": "How far joining raises the film's levels against the substrate's, from where a common vacuum level puts them."}, "search": ["the learned potential PET-MAD, with D3's dispersion, relaxed 32 placings, and has a work of separation of 0.42 J/m² for this one", "RaF₂ ends, before relaxing and in one cell of its face, in RaF₂, RaF₂ at 2.2 Å", "BaHI ends, before relaxing and in one cell of its face, in I, Ba at 1.3 Å, H₂ at 2.6 Å"], "other_endings": [], "bonding": "shortest distance across 3.72 Å (I–Ra, the film's atom first); contacts within 1.17 times their covalent radii and 0.7 Å of both atoms' shortest: I–Ra 3.5 per nm² at 3.72–4.18 Å", "structure": {"cell_A": [[0.0, 6.355, 0.0], [-13.481, 0.0, 0.0], [0.0, 0.0, 57.6]], "symbols": "Ra F F Ra F F Ra F F Ra F F Ra F F Ra F F Ra F F Ra F F Ra F F Ra F F Ra F F Ra F F Ra F F Ra F F Ra F F Ra F F Ra F F Ra F F Ra F F Ra F F Ra F F Ra F F Ra F F Ra F F Ra F F Ra F F Ra F F I Ba H H Ba I I Ba H H Ba I I Ba H H Ba I I Ba H H Ba I I Ba H H Ba I I Ba H H Ba I I Ba H H Ba I I Ba H H Ba I I Ba H H Ba I I Ba H H Ba I I Ba H H Ba I I Ba H H Ba I", "substrate_atoms": 81, "positions_from_the_learned_potential_A": [[-9.02, 0.01, 7.27], [-6.77, 1.49, 7.36], [-6.76, 4.89, 7.39], [-6.75, 3.18, 9.44], [-8.99, 4.8, 9.52], [-8.99, 1.55, 9.51], [-8.99, 0.0, 11.83], [-6.74, 1.59, 11.83], [-6.74, 4.77, 11.83], [-6.74, 3.18, 14.08], [-8.99, 4.77, 14.08], [-8.99, 1.59, 14.08], [-8.99, 0.0, 16.32], [-6.74, 1.59, 16.32], [-6.74, 4.77, 16.32], [-6.74, 3.18, 18.57], [-8.99, 4.77, 18.57], [-8.99, 1.59, 18.57], [-8.98, 0.0, 20.92], [-6.74, 1.59, 20.84], [-6.74, 4.76, 20.84], [-6.74, 3.19, 23.27], [-8.98, 4.84, 23.18], [-8.98, 1.53, 23.17], [-8.99, 0.02, 25.55], [-6.74, 1.46, 25.25], [-6.74, 4.93, 25.23], [-4.52, 0.01, 7.27], [-2.27, 1.49, 7.36], [-2.27, 4.89, 7.39], [-2.25, 3.18, 9.44], [-4.5, 4.8, 9.52], [-4.5, 1.55, 9.51], [-4.49, 0.0, 11.83], [-2.25, 1.59, 11.83], [-2.25, 4.77, 11.83], [-2.25, 3.18, 14.08], [-4.49, 4.77, 14.08], [-4.49, 1.59, 14.08], [-4.49, 0.0, 16.32], [-2.25, 1.59, 16.32], [-2.25, 4.77, 16.32], [-2.25, 3.18, 18.57], [-4.49, 4.77, 18.57], [-4.49, 1.59, 18.57], [-4.5, 0.0, 20.91], [-2.25, 1.59, 20.83], [-2.25, 4.76, 20.83], [-2.27, 3.19, 23.24], [-4.5, 4.84, 23.18], [-4.5, 1.53, 23.17], [-4.5, 0.02, 25.55], [-2.25, 1.45, 25.22], [-2.25, 4.94, 25.19], [-0.03, 0.01, 7.27], [-11.26, 1.49, 7.36], [-11.26, 4.89, 7.39], [-11.24, 3.18, 9.44], [-0.0, 4.8, 9.52], [-0.0, 1.55, 9.51], [-13.48, 0.0, 11.83], [-11.23, 1.59, 11.83], [-11.23, 4.77, 11.83], [-11.23, 3.18, 14.08], [-13.48, 4.77, 14.08], [0.0, 1.59, 14.08], [0.0, 0.0, 16.32], [-11.23, 1.59, 16.32], [-11.23, 4.77, 16.32], [-11.23, 3.18, 18.57], [0.0, 4.77, 18.57], [-13.48, 1.59, 18.57], [-0.0, 0.0, 20.88], [-11.23, 1.59, 20.83], [-11.22, 4.76, 20.83], [-11.22, 3.19, 23.24], [-13.48, 4.78, 23.08], [-0.0, 1.58, 23.08], [-0.0, 0.02, 25.38], [-11.24, 1.46, 25.22], [-11.23, 4.94, 25.18], [-10.2, 0.04, 50.33], [-6.83, 0.04, 48.85], [-8.52, 4.81, 47.51], [-8.52, 1.63, 47.51], [-10.2, 0.04, 46.14], [-6.83, 0.04, 44.81], [-10.2, 0.04, 42.34], [-6.83, 0.04, 40.98], [-8.51, 4.81, 39.61], [-8.51, 1.63, 39.61], [-10.2, 0.04, 38.24], [-6.83, 0.04, 36.88], [-10.2, 0.04, 34.41], [-6.83, 0.04, 33.17], [-8.51, 4.81, 31.71], [-8.51, 1.63, 31.71], [-10.19, 0.04, 30.44], [-6.81, 0.03, 28.85], [-3.46, 0.04, 50.33], [-0.09, 0.04, 48.85], [-1.77, 4.81, 47.51], [-1.78, 1.63, 47.51], [-3.46, 0.04, 46.14], [-0.08, 0.04, 44.81], [-3.45, 0.04, 42.34], [-0.09, 0.04, 40.98], [-1.77, 4.81, 39.61], [-1.77, 1.63, 39.61], [-3.46, 0.04, 38.24], [-0.08, 0.04, 36.88], [-3.45, 0.04, 34.41], [-0.09, 0.04, 33.16], [-1.79, 4.79, 31.71], [-1.79, 1.64, 31.71], [-3.47, 0.04, 30.45], [-0.08, 0.04, 29.0], [-0.09, 3.22, 50.33], [-10.2, 3.22, 48.85], [-11.89, 1.63, 47.51], [-11.89, 4.81, 47.51], [-0.09, 3.22, 46.14], [-10.2, 3.22, 44.81], [-0.08, 3.22, 42.34], [-10.2, 3.22, 40.98], [-11.88, 1.63, 39.61], [-11.88, 4.81, 39.61], [-0.09, 3.22, 38.24], [-10.2, 3.22, 36.88], [-0.08, 3.22, 34.41], [-10.19, 3.22, 33.18], [-11.87, 1.64, 31.71], [-11.87, 4.79, 31.71], [-0.09, 3.22, 30.45], [-10.1, 3.21, 28.65], [-6.83, 3.22, 50.33], [-3.46, 3.22, 48.85], [-5.15, 1.63, 47.51], [-5.15, 4.81, 47.51], [-6.83, 3.22, 46.14], [-3.45, 3.22, 44.81], [-6.82, 3.22, 42.34], [-3.46, 3.22, 40.98], [-5.14, 1.63, 39.61], [-5.14, 4.81, 39.61], [-6.83, 3.22, 38.24], [-3.45, 3.22, 36.88], [-6.82, 3.22, 34.41], [-3.46, 3.22, 33.19], [-5.14, 1.63, 31.71], [-5.14, 4.8, 31.71], [-6.82, 3.22, 30.42], [-3.52, 3.21, 28.64]], "relaxed_positions_A": [[-9.02, 0.01, 7.27], [-6.77, 1.49, 7.36], [-6.76, 4.89, 7.39], [-6.75, 3.18, 9.44], [-8.99, 4.8, 9.52], [-8.99, 1.55, 9.51], [-8.99, 0.0, 11.83], [-6.74, 1.59, 11.83], [-6.74, 4.77, 11.83], [-6.74, 3.18, 14.08], [-8.99, 4.77, 14.08], [-8.99, 1.59, 14.08], [-8.99, 0.0, 16.32], [-6.74, 1.59, 16.32], [-6.74, 4.77, 16.32], [-6.74, 3.18, 18.57], [-8.99, 4.77, 18.57], [-8.99, 1.59, 18.57], [-8.99, 0.0, 20.81], [-6.74, 1.6, 20.83], [-6.74, 4.76, 20.83], [-6.74, 3.18, 23.14], [-8.98, 4.8, 23.09], [-8.98, 1.56, 23.08], [-8.98, 0.0, 25.23], [-6.74, 1.5, 25.25], [-6.74, 4.87, 25.25], [-4.52, 0.01, 7.27], [-2.27, 1.49, 7.36], [-2.27, 4.89, 7.39], [-2.25, 3.18, 9.44], [-4.5, 4.8, 9.52], [-4.5, 1.55, 9.51], [-4.49, 0.0, 11.83], [-2.25, 1.59, 11.83], [-2.25, 4.77, 11.83], [-2.25, 3.18, 14.08], [-4.49, 4.77, 14.08], [-4.49, 1.59, 14.08], [-4.49, 0.0, 16.32], [-2.25, 1.59, 16.32], [-2.25, 4.77, 16.32], [-2.25, 3.18, 18.57], [-4.49, 4.77, 18.57], [-4.49, 1.59, 18.57], [-4.5, 0.0, 20.81], [-2.25, 1.6, 20.83], [-2.25, 4.76, 20.83], [-2.26, 3.18, 23.14], [-4.5, 4.8, 23.09], [-4.5, 1.56, 23.09], [-4.5, 0.0, 25.23], [-2.25, 1.48, 25.25], [-2.25, 4.88, 25.25], [-0.03, 0.01, 7.27], [-11.26, 1.49, 7.36], [-11.26, 4.89, 7.39], [-11.24, 3.18, 9.44], [-0.0, 4.8, 9.52], [-0.0, 1.55, 9.51], [-13.48, 0.0, 11.83], [-11.23, 1.59, 11.83], [-11.23, 4.77, 11.83], [-11.23, 3.18, 14.08], [-13.48, 4.77, 14.08], [0.0, 1.59, 14.08], [0.0, 0.0, 16.32], [-11.23, 1.59, 16.32], [-11.23, 4.77, 16.32], [-11.23, 3.18, 18.57], [0.0, 4.77, 18.57], [-13.48, 1.59, 18.57], [-0.0, -0.0, 20.8], [-11.23, 1.6, 20.83], [-11.23, 4.76, 20.83], [-11.22, 3.18, 23.14], [-13.48, 4.77, 23.04], [-0.0, 1.59, 23.04], [-0.0, 0.0, 25.15], [-11.23, 1.48, 25.25], [-11.23, 4.88, 25.25], [-10.19, 0.04, 50.22], [-6.83, 0.05, 48.74], [-8.51, 4.81, 47.4], [-8.52, 1.63, 47.39], [-10.2, 0.05, 46.03], [-6.82, 0.05, 44.7], [-10.19, 0.04, 42.23], [-6.82, 0.05, 40.87], [-8.51, 4.81, 39.5], [-8.51, 1.64, 39.5], [-10.2, 0.05, 38.13], [-6.82, 0.05, 36.77], [-10.19, 0.04, 34.29], [-6.82, 0.04, 32.93], [-8.49, 4.81, 31.56], [-8.49, 1.63, 31.56], [-10.18, 0.05, 30.22], [-6.82, 0.04, 28.72], [-3.45, 0.04, 50.22], [-0.09, 0.05, 48.74], [-1.77, 4.81, 47.4], [-1.78, 1.63, 47.39], [-3.46, 0.05, 46.03], [-0.08, 0.05, 44.7], [-3.45, 0.04, 42.23], [-0.08, 0.05, 40.87], [-1.77, 4.81, 39.5], [-1.77, 1.64, 39.5], [-3.45, 0.05, 38.13], [-0.08, 0.05, 36.77], [-3.45, 0.04, 34.29], [-0.08, 0.04, 32.94], [-1.77, 4.81, 31.58], [-1.77, 1.64, 31.58], [-3.46, 0.05, 30.23], [-0.09, 0.05, 28.87], [-0.08, 3.22, 50.22], [-10.2, 3.22, 48.74], [-11.88, 1.63, 47.4], [-11.89, 4.81, 47.39], [-0.09, 3.22, 46.03], [-10.19, 3.22, 44.7], [-0.08, 3.22, 42.23], [-10.2, 3.22, 40.87], [-11.88, 1.63, 39.5], [-11.88, 4.81, 39.5], [-0.08, 3.22, 38.13], [-10.19, 3.22, 36.77], [-0.08, 3.22, 34.29], [-10.18, 3.22, 32.94], [-11.87, 1.63, 31.58], [-11.87, 4.81, 31.58], [-0.08, 3.22, 30.22], [-10.19, 3.22, 28.72], [-6.82, 3.22, 50.22], [-3.46, 3.22, 48.74], [-5.14, 1.63, 47.4], [-5.15, 4.81, 47.39], [-6.83, 3.22, 46.03], [-3.45, 3.22, 44.7], [-6.82, 3.22, 42.23], [-3.45, 3.22, 40.87], [-5.14, 1.63, 39.5], [-5.14, 4.81, 39.5], [-6.83, 3.22, 38.13], [-3.45, 3.22, 36.77], [-6.82, 3.22, 34.29], [-3.47, 3.22, 32.94], [-5.15, 1.63, 31.56], [-5.15, 4.81, 31.56], [-6.82, 3.22, 30.14], [-3.45, 3.22, 28.72]], "largest_force_eV_per_A": 0.052}, "run_times": ["structure search with the learned potential PET-MAD and D3 (153 atoms): 105 s on 16 vCPUs (AMD EPYC).", "r²SCAN+rVV10 potentials and edges of a bulk crystal in our DFT code (3 atoms): 5 s on 16 vCPUs (AMD EPYC).", "HSE06 band edges of a bulk crystal in our DFT code (3 atoms): 33 s on 16 vCPUs (AMD EPYC).", "r²SCAN+rVV10 potentials and edges of a bulk crystal in our DFT code (6 atoms): 5 s on 16 vCPUs (Intel Xeon).", "HSE06 band edges of a bulk crystal in our DFT code (6 atoms): 8 s on 16 vCPUs (AMD EPYC).", "r²SCAN+rVV10 relaxation of a slab in our DFT code (153 atoms): 2,069 s on 60 vCPUs (Intel Xeon).", "r²SCAN+rVV10 single point of a slab in our DFT code (153 atoms): 372 s on 60 vCPUs (Intel Xeon).", "r²SCAN+rVV10 relaxation of a slab in our DFT code (81 atoms): 1,010 s on 16 vCPUs (Intel Xeon).", "r²SCAN+rVV10 single point of a slab in our DFT code (81 atoms): 215 s on 16 vCPUs (Intel Xeon).", "r²SCAN+rVV10 relaxation of a slab in our DFT code (72 atoms): 99 s on 16 vCPUs (Intel Xeon).", "r²SCAN+rVV10 single point of a slab in our DFT code (72 atoms): 34 s on 16 vCPUs (AMD EPYC)."]}